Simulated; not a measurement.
{"material": "P4₂/nmc Zn₃P₂(100) on Pnma YScO₃(001)", "family": "junctions of semiconductors and insulators", "design": {"substrate": "YScO3", "film": "Zn3P2", "fit": 1}, "method": "One abrupt interface between two stoichiometric slabs in vacuum, at 0 K, with the film strained to the substrate. Indices are on the axes of each space group's standard setting. Each crystal was relaxed beforehand in r²SCAN+rVV10 in VASP. The learned potential PET-MAD ranked its faces and endings, and with D3 chose the arrangement, and but for magnetic metals and some other magnets set the film's thinning and inner displacements and each slab's far face, which DFT holds as they are. r²SCAN+rVV10 in our DFT code (PAW, 480 eV, dipole correction) relaxed up to 6 Å on each side of the interface, and the same atoms of each slab alone, for up to three pairs of endings. The values are those of the pair with the highest work of separation less the cost of its two cuts, which is the potential's less what the bare slabs gain in DFT. Band edges are those of the unstrained bulk crystals in HSE06, plus any spin–orbit shift from r²SCAN in VASP, lined up by the atoms' potentials in each slab's middle, and followed to the interface along any field there.", "check_against_measurements": {"summary": "The valence offsets were compared with published measurements on 103 pairs, whatever face was measured, and the conduction offsets on 40, many of them derived from measured gaps. They were 0.91 and 0.93 eV off (root mean square). Half of the valence offsets were within 0.38 eV, but 19 missed by over 1 eV, and the worst by 3.9 eV. Sorted afterwards, those with a face that is said to be made neutral by a partly filled plane, or with a warning of a field, did no better than predicting no change, and those with a gap of over 6 eV were about 1.2 eV off. The work and the dipole are unchecked. About a fifth of the library was added after this comparison: most of its magnets, ordered alloys and semimetals, every crystal of over 24 atoms, and those with Pr, Nd or a noble gas.", "properties": {"valence offset": {"bar": "missed, with a mean error in a change of 0.92 eV, against a bar of 0.35 and 1.76 for predicting no change", "least_change_taken_as_resolved": "0.95 eV"}, "conduction offset": {"bar": "missed, with a mean error in a change of 0.70 eV, against a bar of 0.35 and 1.42 for predicting no change", "least_change_taken_as_resolved": "0.95 eV"}}}, "warnings": ["Only those faces of Zn₃P₂ that have small cells were tried, so it may have one of lower energy.", "Nothing tests how far the two crystals would react in time, or whether this interface could be grown. Other faces, endings or oxygen contents can give very different values."], "substrate": {"formula": "YScO3", "space_group": "Pnma", "lattice_lengths_A": [5.715, 7.888, 5.417], "face": "(001)", "cells_in_the_ending": 1, "outer_planes_before_relaxing": "O₂, O at 0.3 Å, Y₂Sc₂ at 1.0 Å, O at 1.7 Å", "on_the_relaxed_bare_face": "each element's outermost atom lies at a depth of 0.0 Å for O, 0.5 Å for Y and 0.8 Å for Sc", "hse06_gap_eV": 6.3, "r2scan_rvv10_gap_without_spin_orbit_coupling_eV": 5.03, "spin_orbit_coupling_included": true, "bare_ionisation_energy_eV": 6.75, "bare_electron_affinity_eV": 0.45}, "film": {"formula": "Zn3P2", "space_group": "P4_2/nmc", "lattice_lengths_A": [7.996, 7.996, 11.306], "face": "(100)", "cells_in_the_ending": 1, "outer_planes_before_relaxing": "Zn₄P₄, Zn₂ at 0.5 Å, Zn₆P₄ at 2.3 Å", "on_the_relaxed_bare_face": "each element's outermost atom lies at a depth of 0.0 Å for P and 0.2 Å for Zn", "note": "The lattice lengths are the unstrained crystal's, and the bare levels the strained film's.", "hse06_gap_eV": 1.17, "r2scan_rvv10_gap_without_spin_orbit_coupling_eV": 0.67, "spin_orbit_coupling_included": true, "bare_ionisation_energy_eV": 5.23, "bare_electron_affinity_eV": 4.06}, "fit": "1 cell of Zn₃P₂(100) on 2 of YScO₃(001), with [010] along [010], in 90.2 Å² and 260 atoms; the film is strained by +1.1% and −1.4% in the plane and −0.1% along its normal", "values": {"valence_offset_eV": 2.4, "conduction_offset_eV": -2.73, "work_of_separation_J_per_m2": 1.5, "shortest_distance_across_A": 1.9, "interface_dipole_eV": 0.88, "alignment": "straddling (type I), with the lower conduction edge in Zn₃P₂ and the higher valence edge in Zn₃P₂"}, "standard_errors": {"valence_offset_eV": 0.26, "conduction_offset_eV": 0.26, "interface_dipole_eV": 0.21, "shortest_distance_across_A": 0.03}, "definitions": {"valence_offset_eV": "The film's valence edge less the substrate's.", "conduction_offset_eV": "The film's conduction edge less the substrate's.", "work_of_separation_J_per_m2": "The energy to part the interface into two relaxed slabs, with the film still strained.", "shortest_distance_across_A": "The shortest distance between an atom of the substrate and one of the film.", "interface_dipole_eV": "How far joining raises the film's levels against the substrate's, from where a common vacuum level puts them.", "standard_errors": "Rough allowances for tied endings, a field in a slab, charge in r²SCAN's bands or a semimetal's gap on the k-mesh. They aren't statistical, and leave out the method's own error."}, "search": ["the learned potential PET-MAD, with D3's dispersion, relaxed 48 placings of 3 pairs of endings, and has a work of separation of 1.62 J/m² for this one", "YScO₃ ends, before relaxing and in one cell of its face, in O₂, O at 0.3 Å, Y₂Sc₂ at 1.0 Å, O at 1.7 Å", "Zn₃P₂ ends, before relaxing and in one cell of its face, in Zn₄P₄, Zn₂ at 0.5 Å, Zn₆P₄ at 2.3 Å"], "other_endings": ["in the same DFT with Zn₃P₂ ending in Zn₆P₄, Zn₄P₄ at 1.9 Å, Zn₂ at 2.3 Å, which ranks 0.00 J/m² behind: valence offset +2.92 eV, conduction offset −2.21 eV, dipole +1.29 eV and work of separation 1.49 J/m², with a bare ionisation energy of 5.13 eV for Zn₃P₂ and Zn–O nearest across (its joined cell's furthest atom, of Zn, moved 0.91 Å)", "in the same DFT with Zn₃P₂ ending in Zn₃P₂, Zn₆P₄ at 2.0 Å (the cut goes through a plane of Zn₆P₄, and leaves it partly filled, with Zn₃P₂), which ranks 0.62 J/m² behind: valence offset +2.02 eV, conduction offset −3.11 eV, dipole +0.64 eV and work of separation 0.84 J/m², with a bare ionisation energy of 5.37 eV for Zn₃P₂ and Zn–O nearest across (its joined cell's furthest atom, of O, moved 1.04 Å)", "another pair of endings ties with the first, in this ranking or in the potential's alone, so its values could have come first"], "bonding": "shortest distance across 1.90 Å (Zn–O, the film's atom first); contacts within 1.17 times their covalent radii and 0.7 Å of both atoms' shortest: Zn–O 4.4 per nm² at 1.90–2.00 Å, P–Y 4.4 per nm² at 2.88–3.01 Å, Zn–Sc 2.2 per nm² at 3.28–3.33 Å", "structure": {"cell_A": [[0.0, 7.888, 0.0], [-11.43, 0.0, 0.0], [0.0, 0.0, 56.0]], "symbols": "O O O Y Sc Sc Y O O O O O O Y Sc Sc Y O O O O O O Y Sc Sc Y O O O O O O Y Sc Sc Y O O O O O O Y Sc Sc Y O O O O O O Y Sc Sc Y O O O O O O Y Sc Sc Y O O O O O O Y Sc Sc Y O O O O O O Y Sc Sc Y O O O O O O Y Sc Sc Y O O O O O O Y Sc Sc Y O O O O O O Y Sc Sc Y O O O O O O Y Sc Sc Y O O O O O O Y Sc Sc Y O O O Zn Zn Zn Zn Zn Zn P P P P Zn Zn P P Zn Zn P P Zn Zn Zn Zn Zn Zn Zn Zn P P P P Zn Zn P P Zn Zn P P Zn Zn Zn Zn Zn Zn Zn Zn P P P P Zn Zn P P Zn Zn P P Zn Zn Zn Zn Zn Zn Zn Zn P P P P Zn Zn P P Zn Zn P P Zn Zn Zn Zn Zn Zn Zn Zn P P P P Zn Zn P P Zn Zn P P Zn Zn Zn Zn Zn Zn Zn Zn P P P P Zn Zn P P Zn Zn P P Zn Zn", "substrate_atoms": 140, "positions_from_the_learned_potential_A": [[-3.63, 3.76, 7.07], [-3.62, 0.18, 7.07], [-5.39, 5.92, 7.34], [-2.64, 1.97, 7.81], [-5.49, 7.85, 7.86], [-5.49, 3.98, 7.85], [-3.11, 5.92, 7.84], [-0.37, 1.97, 8.1], [-1.65, 4.49, 8.93], [-1.65, 7.34, 8.93], [-4.63, 4.36, 9.62], [-4.63, 7.46, 9.62], [-3.18, 1.97, 9.88], [-0.36, 5.91, 10.39], [-2.81, 7.87, 10.56], [-2.81, 3.96, 10.56], [-5.33, 1.97, 10.67], [-2.52, 5.92, 11.26], [-1.1, 3.38, 11.6], [-1.1, 0.57, 11.6], [-3.96, 3.41, 12.23], [-3.96, 0.53, 12.23], [-5.39, 5.92, 12.56], [-2.49, 1.97, 13.16], [-5.71, 0.0, 13.26], [-5.71, 3.94, 13.26], [-3.22, 5.92, 13.36], [-0.33, 1.97, 13.96], [-1.76, 4.48, 14.28], [-1.76, 7.36, 14.28], [-4.61, 4.48, 14.94], [-4.61, 7.36, 14.94], [-3.18, 1.97, 15.26], [-0.36, 5.92, 15.86], [-2.86, 0.0, 15.97], [-2.86, 3.94, 15.97], [-5.35, 1.97, 16.07], [-2.53, 5.92, 16.67], [-1.1, 3.41, 16.99], [-1.1, 0.53, 16.99], [-3.96, 3.41, 17.65], [-3.96, 0.53, 17.65], [-5.39, 5.92, 17.97], [-2.49, 1.97, 18.57], [-5.71, 0.0, 18.68], [-5.71, 3.94, 18.68], [-3.22, 5.92, 18.78], [-0.33, 1.97, 19.38], [-1.76, 4.48, 19.7], [-1.76, 7.36, 19.7], [-4.57, 4.47, 20.34], [-4.55, 7.33, 20.32], [-3.18, 1.96, 20.75], [-0.36, 5.92, 21.27], [-2.85, 7.89, 21.37], [-2.86, 3.94, 21.39], [-5.39, 2.0, 21.53], [-2.57, 5.91, 22.05], [-0.92, 3.74, 22.18], [-0.93, 0.25, 22.16], [-3.98, 3.34, 23.12], [-3.86, 0.36, 23.28], [-5.38, 5.88, 23.53], [-2.75, 1.96, 24.39], [-5.89, 7.86, 24.01], [-5.82, 3.91, 24.04], [-3.13, 6.07, 24.12], [-0.57, 2.01, 24.18], [-2.0, 4.28, 24.96], [-1.74, 7.56, 25.1], [-9.34, 3.76, 7.07], [-9.34, 0.18, 7.07], [-11.1, 5.92, 7.34], [-8.35, 1.97, 7.81], [-11.21, 7.85, 7.86], [-11.21, 3.98, 7.85], [-8.82, 5.92, 7.84], [-6.08, 1.97, 8.1], [-7.37, 4.49, 8.93], [-7.36, 7.34, 8.93], [-10.35, 4.36, 9.62], [-10.34, 7.46, 9.62], [-8.9, 1.97, 9.88], [-6.07, 5.91, 10.39], [-8.53, 7.87, 10.56], [-8.53, 3.96, 10.56], [-11.05, 1.97, 10.67], [-8.23, 5.92, 11.26], [-6.82, 3.38, 11.6], [-6.82, 0.57, 11.6], [-9.67, 3.41, 12.23], [-9.67, 0.53, 12.23], [-11.1, 5.92, 12.56], [-8.21, 1.97, 13.16], [0.0, 0.0, 13.26], [0.0, 3.94, 13.26], [-8.94, 5.92, 13.36], [-6.04, 1.97, 13.96], [-7.47, 4.48, 14.28], [-7.47, 7.36, 14.28], [-10.33, 4.48, 14.94], [-10.33, 7.36, 14.94], [-8.9, 1.97, 15.26], [-6.08, 5.92, 15.86], [-8.57, 0.0, 15.97], [-8.57, 3.94, 15.97], [-11.07, 1.97, 16.07], [-8.25, 5.92, 16.67], [-6.82, 3.41, 16.99], [-6.82, 0.53, 16.99], [-9.67, 3.41, 17.65], [-9.67, 0.53, 17.65], [-11.1, 5.92, 17.97], [-8.21, 1.97, 18.57], [0.0, 0.0, 18.68], [0.0, 3.94, 18.68], [-8.94, 5.92, 18.78], [-6.04, 1.97, 19.38], [-7.47, 4.48, 19.7], [-7.47, 7.36, 19.7], [-10.28, 4.48, 20.32], [-10.26, 7.33, 20.31], [-8.89, 1.99, 20.73], [-6.07, 5.91, 21.29], [-8.57, 0.01, 21.36], [-8.57, 3.95, 21.37], [-11.08, 2.01, 21.5], [-8.28, 5.93, 22.05], [-6.68, 3.7, 22.25], [-6.62, 0.23, 22.19], [-9.64, 3.54, 23.2], [-9.67, 0.6, 23.08], [-11.05, 5.95, 23.52], [-8.43, 2.0, 24.3], [-0.07, 0.06, 23.92], [-0.18, 3.96, 24.0], [-8.84, 5.81, 24.1], [-6.24, 1.94, 24.19], [-7.64, 4.18, 25.11], [-7.7, 7.59, 24.99], [-2.84, 6.43, 48.15], [-2.86, 1.51, 48.15], [-6.27, 2.03, 48.4], [-6.27, 5.95, 48.39], [-0.35, 2.49, 48.11], [-0.33, 5.45, 48.11], [-1.9, 3.99, 48.89], [-7.25, 3.99, 48.85], [-7.21, 0.04, 48.81], [-1.28, 0.04, 48.93], [-8.92, 3.98, 47.29], [-8.93, 0.04, 47.33], [-4.49, 5.98, 46.64], [-4.48, 2.0, 46.65], [-2.91, 3.99, 46.68], [-0.36, 0.03, 46.71], [-10.08, 5.97, 46.65], [-10.08, 2.0, 46.66], [-5.92, 3.99, 46.61], [-5.96, 0.05, 46.57], [-0.01, 5.7, 44.66], [-0.02, 2.28, 44.67], [-8.46, 2.0, 44.65], [-8.44, 5.95, 44.64], [-3.17, 1.73, 44.68], [-3.19, 6.24, 44.66], [-1.54, 0.03, 44.71], [-7.28, 0.03, 44.64], [-7.29, 3.97, 44.69], [-1.62, 3.99, 44.72], [-5.63, 0.03, 42.97], [-5.74, 3.96, 42.97], [-10.1, 5.99, 42.72], [-10.13, 1.98, 42.71], [-0.35, 0.04, 42.72], [-2.73, 3.97, 42.67], [-4.41, 5.9, 42.67], [-4.38, 2.03, 42.67], [-8.76, 0.05, 42.43], [-8.88, 3.98, 42.42], [-3.09, 6.2, 40.69], [-3.07, 1.76, 40.7], [-6.02, 2.07, 40.7], [-6.05, 5.95, 40.7], [-11.37, 2.22, 40.69], [-11.33, 5.68, 40.7], [-1.51, 3.97, 40.7], [-7.28, 4.0, 40.7], [-7.18, 0.07, 40.7], [-1.49, 0.03, 40.7], [-8.88, 3.97, 38.97], [-8.77, 0.04, 38.97], [-4.41, 5.9, 38.72], [-4.38, 2.03, 38.73], [-2.73, 3.97, 38.72], [-0.35, 0.04, 38.68], [-10.1, 5.99, 38.68], [-10.12, 1.97, 38.67], [-5.74, 3.96, 38.43], [-5.63, 0.03, 38.42], [-11.42, 5.7, 36.7], [-0.01, 2.25, 36.7], [-8.49, 1.93, 36.7], [-8.46, 5.93, 36.7], [-3.14, 1.78, 36.71], [-3.19, 6.21, 36.7], [-1.57, 0.03, 36.7], [-7.23, 7.88, 36.7], [-7.33, 3.92, 36.7], [-1.59, 3.98, 36.7], [-5.63, 0.03, 34.98], [-5.74, 3.96, 34.98], [-10.1, 5.99, 34.73], [-10.13, 1.98, 34.72], [-0.35, 0.04, 34.73], [-2.73, 3.97, 34.68], [-4.41, 5.9, 34.68], [-4.38, 2.03, 34.68], [-8.76, 0.05, 34.44], [-8.88, 3.98, 34.43], [-3.09, 6.2, 32.7], [-3.07, 1.76, 32.71], [-6.02, 2.07, 32.71], [-6.05, 5.95, 32.71], [-11.37, 2.22, 32.7], [-11.33, 5.68, 32.71], [-1.51, 3.97, 32.71], [-7.28, 4.0, 32.71], [-7.18, 0.07, 32.71], [-1.49, 0.03, 32.71], [-8.9, 3.94, 30.98], [-8.74, 0.13, 30.96], [-4.38, 5.88, 30.76], [-4.38, 2.04, 30.76], [-2.68, 4.0, 30.69], [-0.34, 7.86, 30.69], [-10.05, 6.03, 30.76], [-10.18, 1.98, 30.64], [-5.75, 3.96, 30.53], [-5.58, 0.03, 30.51], [-11.34, 5.62, 28.86], [-0.04, 2.11, 28.57], [-8.52, 1.97, 28.68], [-8.52, 6.04, 28.76], [-3.16, 1.89, 28.68], [-3.32, 6.31, 28.71], [-1.64, 0.07, 28.75], [-7.18, 0.07, 28.77], [-7.4, 4.01, 28.83], [-1.51, 3.96, 28.68], [-5.38, 0.19, 27.29], [-5.69, 4.06, 27.3], [-10.19, 5.98, 26.78], [-9.99, 1.92, 26.7], [-0.85, 7.27, 26.74], [-2.69, 4.3, 26.75], [-4.54, 5.98, 26.7], [-4.39, 2.21, 26.71], [-8.66, 7.82, 26.69], [-8.82, 3.98, 26.71]], "relaxed_positions_A": [[-3.63, 3.76, 7.07], [-3.62, 0.18, 7.07], [-5.39, 5.92, 7.34], [-2.64, 1.97, 7.81], [-5.49, 7.85, 7.86], [-5.49, 3.98, 7.85], [-3.11, 5.92, 7.84], [-0.37, 1.97, 8.1], [-1.65, 4.49, 8.93], [-1.65, 7.34, 8.93], [-4.63, 4.36, 9.62], [-4.63, 7.46, 9.62], [-3.18, 1.97, 9.88], [-0.36, 5.91, 10.39], [-2.81, 7.87, 10.56], [-2.81, 3.96, 10.56], [-5.33, 1.97, 10.67], [-2.52, 5.92, 11.26], [-1.1, 3.38, 11.6], [-1.1, 0.57, 11.6], [-3.96, 3.41, 12.23], [-3.96, 0.53, 12.23], [-5.39, 5.92, 12.56], [-2.49, 1.97, 13.16], [-5.71, 0.0, 13.26], [-5.71, 3.94, 13.26], [-3.22, 5.92, 13.36], [-0.33, 1.97, 13.96], [-1.76, 4.48, 14.28], [-1.76, 7.36, 14.28], [-4.61, 4.48, 14.94], [-4.61, 7.36, 14.94], [-3.18, 1.97, 15.26], [-0.36, 5.92, 15.86], [-2.86, 0.0, 15.97], [-2.86, 3.94, 15.97], [-5.35, 1.97, 16.07], [-2.53, 5.92, 16.67], [-1.1, 3.41, 16.99], [-1.1, 0.53, 16.99], [-3.96, 3.41, 17.65], [-3.96, 0.53, 17.65], [-5.39, 5.92, 17.97], [-2.49, 1.97, 18.57], [-5.71, 0.0, 18.68], [-5.71, 3.94, 18.68], [-3.22, 5.92, 18.78], [-0.33, 1.97, 19.38], [-1.76, 4.48, 19.7], [-1.76, 7.36, 19.7], [-4.57, 4.47, 20.34], [-4.56, 7.33, 20.32], [-3.18, 1.96, 20.75], [-0.37, 5.92, 21.27], [-2.85, 7.89, 21.36], [-2.86, 3.94, 21.39], [-5.38, 2.0, 21.53], [-2.57, 5.92, 22.05], [-0.92, 3.75, 22.18], [-0.93, 0.25, 22.16], [-3.98, 3.35, 23.12], [-3.87, 0.36, 23.27], [-5.38, 5.88, 23.52], [-2.73, 1.95, 24.38], [-5.89, 7.86, 24.0], [-5.82, 3.91, 24.03], [-3.13, 6.08, 24.12], [-0.55, 2.01, 24.16], [-1.99, 4.28, 24.96], [-1.75, 7.58, 25.09], [-9.34, 3.76, 7.07], [-9.34, 0.18, 7.07], [-11.1, 5.92, 7.34], [-8.35, 1.97, 7.81], [-11.21, 7.85, 7.86], [-11.21, 3.98, 7.85], [-8.82, 5.92, 7.84], [-6.08, 1.97, 8.1], [-7.37, 4.49, 8.93], [-7.36, 7.34, 8.93], [-10.35, 4.36, 9.62], [-10.34, 7.46, 9.62], [-8.9, 1.97, 9.88], [-6.07, 5.91, 10.39], [-8.53, 7.87, 10.56], [-8.53, 3.96, 10.56], [-11.05, 1.97, 10.67], [-8.23, 5.92, 11.26], [-6.82, 3.38, 11.6], [-6.82, 0.57, 11.6], [-9.67, 3.41, 12.23], [-9.67, 0.53, 12.23], [-11.1, 5.92, 12.56], [-8.21, 1.97, 13.16], [0.0, 0.0, 13.26], [0.0, 3.94, 13.26], [-8.94, 5.92, 13.36], [-6.04, 1.97, 13.96], [-7.47, 4.48, 14.28], [-7.47, 7.36, 14.28], [-10.33, 4.48, 14.94], [-10.33, 7.36, 14.94], [-8.9, 1.97, 15.26], [-6.08, 5.92, 15.86], [-8.57, 0.0, 15.97], [-8.57, 3.94, 15.97], [-11.07, 1.97, 16.07], [-8.25, 5.92, 16.67], [-6.82, 3.41, 16.99], [-6.82, 0.53, 16.99], [-9.67, 3.41, 17.65], [-9.67, 0.53, 17.65], [-11.1, 5.92, 17.97], [-8.21, 1.97, 18.57], [0.0, 0.0, 18.68], [0.0, 3.94, 18.68], [-8.94, 5.92, 18.78], [-6.04, 1.97, 19.38], [-7.47, 4.48, 19.7], [-7.47, 7.36, 19.7], [-10.28, 4.48, 20.32], [-10.26, 7.33, 20.31], [-8.89, 1.99, 20.73], [-6.07, 5.91, 21.29], [-8.57, 0.01, 21.36], [-8.57, 3.95, 21.36], [-11.08, 2.02, 21.51], [-8.28, 5.93, 22.04], [-6.69, 3.69, 22.25], [-6.63, 0.24, 22.18], [-9.64, 3.54, 23.19], [-9.67, 0.6, 23.07], [-11.05, 5.95, 23.51], [-8.41, 2.0, 24.28], [-0.06, 0.06, 23.91], [-0.18, 3.97, 24.01], [-8.84, 5.81, 24.09], [-6.21, 1.94, 24.18], [-7.64, 4.17, 25.1], [-7.71, 7.6, 24.98], [-2.85, 6.43, 48.19], [-2.86, 1.51, 48.19], [-6.28, 2.03, 48.43], [-6.28, 5.95, 48.42], [-0.36, 2.49, 48.15], [-0.33, 5.46, 48.14], [-1.9, 3.99, 48.92], [-7.25, 3.99, 48.88], [-7.21, 0.05, 48.85], [-1.28, 0.04, 48.97], [-8.92, 3.98, 47.32], [-8.94, 0.04, 47.36], [-4.49, 5.98, 46.68], [-4.49, 2.0, 46.69], [-2.92, 3.99, 46.71], [-0.37, 0.04, 46.75], [-10.08, 5.97, 46.69], [-10.09, 2.0, 46.69], [-5.93, 3.99, 46.65], [-5.97, 0.05, 46.6], [-0.01, 5.7, 44.7], [-0.02, 2.28, 44.7], [-8.47, 2.0, 44.68], [-8.44, 5.95, 44.68], [-3.17, 1.74, 44.72], [-3.2, 6.25, 44.69], [-1.54, 0.04, 44.75], [-7.28, 0.04, 44.67], [-7.29, 3.97, 44.72], [-1.63, 3.99, 44.75], [-5.63, 0.03, 43.0], [-5.74, 3.96, 43.0], [-10.1, 6.0, 42.76], [-10.13, 1.98, 42.75], [-0.35, 0.04, 42.76], [-2.73, 3.98, 42.71], [-4.41, 5.91, 42.7], [-4.39, 2.03, 42.71], [-8.77, 0.05, 42.46], [-8.88, 3.98, 42.46], [-3.09, 6.2, 40.73], [-3.07, 1.76, 40.74], [-6.02, 2.07, 40.74], [-6.06, 5.96, 40.73], [-11.37, 2.22, 40.73], [-11.33, 5.69, 40.73], [-1.52, 3.98, 40.73], [-7.29, 4.0, 40.73], [-7.18, 0.08, 40.73], [-1.49, 0.03, 40.73], [-8.88, 3.98, 39.01], [-8.77, 0.05, 39.0], [-4.42, 5.91, 38.76], [-4.39, 2.03, 38.76], [-2.74, 3.97, 38.76], [-0.35, 0.04, 38.71], [-10.1, 5.99, 38.71], [-10.13, 1.98, 38.71], [-5.74, 3.96, 38.46], [-5.63, 0.03, 38.46], [-11.42, 5.7, 36.74], [-0.01, 2.25, 36.73], [-8.49, 1.93, 36.74], [-8.46, 5.94, 36.74], [-3.14, 1.79, 36.74], [-3.19, 6.21, 36.73], [-1.57, 0.03, 36.74], [-7.23, 7.89, 36.73], [-7.33, 3.93, 36.74], [-1.6, 3.98, 36.74], [-5.63, 0.03, 35.01], [-5.74, 3.96, 35.01], [-10.1, 6.0, 34.77], [-10.13, 1.98, 34.76], [-0.35, 0.04, 34.77], [-2.73, 3.98, 34.72], [-4.41, 5.91, 34.71], [-4.39, 2.03, 34.72], [-8.77, 0.05, 34.47], [-8.88, 3.98, 34.47], [-3.09, 6.2, 32.74], [-3.07, 1.76, 32.75], [-6.02, 2.07, 32.75], [-6.06, 5.96, 32.74], [-11.37, 2.22, 32.74], [-11.33, 5.69, 32.74], [-1.52, 3.98, 32.74], [-7.29, 4.0, 32.74], [-7.18, 0.08, 32.74], [-1.49, 0.03, 32.74], [-8.89, 3.94, 31.01], [-8.75, 0.13, 31.0], [-4.39, 5.89, 30.78], [-4.38, 2.04, 30.78], [-2.68, 3.99, 30.72], [-0.34, 7.87, 30.72], [-10.04, 6.02, 30.79], [-10.18, 1.98, 30.67], [-5.75, 3.97, 30.55], [-5.6, 0.03, 30.53], [-11.35, 5.66, 28.88], [-0.02, 2.12, 28.6], [-8.52, 1.96, 28.66], [-8.51, 6.04, 28.75], [-3.14, 1.89, 28.71], [-3.32, 6.28, 28.71], [-1.62, 0.05, 28.77], [-7.18, 0.06, 28.77], [-7.4, 4.0, 28.84], [-1.5, 3.98, 28.7], [-5.37, 0.19, 27.28], [-5.68, 4.05, 27.31], [-10.2, 5.97, 26.77], [-10.0, 1.92, 26.7], [-0.84, 7.29, 26.73], [-2.69, 4.29, 26.76], [-4.53, 5.97, 26.7], [-4.37, 2.21, 26.73], [-8.68, 7.81, 26.68], [-8.83, 3.98, 26.7]], "largest_force_eV_per_A": 0.02}, "run_times": ["structure search with the learned potential PET-MAD and D3 (260 atoms): 1,350 s on 16 vCPUs (AMD EPYC).", "r²SCAN+rVV10 potentials and edges of a bulk crystal in our DFT code, 2 runs (20 to 40 atoms): 13 to 21 s each on 16 vCPUs (AMD EPYC).", "HSE06 band edges of a bulk crystal in our DFT code, 2 runs (20 to 40 atoms): 12 to 14 s each on 60 vCPUs (AMD EPYC).", "r²SCAN+rVV10 relaxation of a slab in our DFT code, 7 runs (120 to 260 atoms): 96 to 2,117 s each on 16 vCPUs (Intel Xeon).", "r²SCAN+rVV10 single point of a slab in our DFT code, 3 runs (260 atoms): 309 to 451 s each on 60 vCPUs (Intel Xeon).", "r²SCAN+rVV10 single point of a slab in our DFT code, 4 runs (120 to 140 atoms): 131 to 238 s each on 16 vCPUs (Intel Xeon)."]}